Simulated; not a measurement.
{"series": "Adsorption of the compounds MF3 on θ-TaN(0001), with a full layer of NH in the places of the next N", "what_changes": "the central atom M", "about": "These values are gathered from the members' own records, and the series may have further members that aren't given here. A pair of members is compared in the methods that have both. The methods disagree on it if two put it in opposite orders, each by more than any stated margin, and it's otherwise too close to tell if one is within that margin. Signs are counted likewise. A percentage is null where the mean size is within the margin. Agreement between methods doesn't show that they're right.", "quantities": [{"quantity": "adsorption energy, in eV", "methods_and_checks": ["Plane-wave PAW DFT, with one adsorbate in a periodic slab's cell. A learned potential proposed the poses, r²SCAN+rVV10 relaxed the best, and the other functionals took its lowest structure, which they relaxed again on metals and left as it was elsewhere, so another form may be lower in them. Each value is for the lowest structure found in which the adsorbate stays whole, counted from the clean slab and the free adsorbate, and is negative for binding. A member that reacted in every start, or in effect in its lowest structure, is missing. Reactions weren't searched for and no barrier was calculated, so a member with no remark on a lower product may be only metastable too. Members can also differ in their cell, as each one's coverage shows, and unlike surfaces in their slab's thickness and in how fully they're ended."], "members": [{"member": "BF3", "note": "1.1 per nm²; B bonded to the surface's N at 1.54 Å, hydrogen-bonded, with 1 N–H bond of the slab opened; its class is unchecked against measurements", "r²SCAN+rVV10": -0.94, "rev-vdW-DF2": -0.74, "vdW-DF2": -0.39}, {"member": "NF3", "note": "1.1 per nm²; no bond to the surface; the search also met a lower product of a reaction, at -5.03 eV in r²SCAN+rVV10; its class is unchecked against measurements", "r²SCAN+rVV10": -0.2, "rev-vdW-DF2": -0.14}], "agreement": {"margin": 0.05, "all methods": {"on_each_member's_sign": {"agree": 2, "disagree": 0}, "on_each_pair's_order": {"agree": 1, "disagree": 0}}, "rev-vdW-DF2 against r²SCAN+rVV10": {"on_each_member's_sign": {"agree": 2, "disagree": 0}, "on_each_pair's_order": {"agree": 1, "disagree": 0}, "mean_difference": 0.13, "mean_absolute_difference_as_percent_of_the_mean_size": 22.8, "mean_absolute_difference_in_changes_between_members_as_percent_of_their_mean_size": 18.9}}}]}